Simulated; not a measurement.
{"property": "binding of a point defect to a dislocation", "host": "Al", "host_structure": "fcc", "dislocation": "1/2⟨110⟩ 60° dislocation", "burgers_vector": "1/2⟨110⟩, 2.84 Å long", "line": "⟨110⟩", "glide_plane": "{111}", "defect": "S in place of Al", "series": ["Substitutes for Al, and its vacancy, at the 1/2⟨110⟩ 60° dislocation in Al, by defect", "S in place of Al at the dislocations of Al, by dislocation", "Substitutional S at the 1/2⟨110⟩ 60° dislocation in fcc elements, by host"], "definition": "The defect's energy in the perfect crystal less that at its best place found at the core, each over the same cell without it, so that a positive value means attraction. The defect is defined by the atoms added and removed, and may take any shape.", "cell": "A periodic cell of 630 atoms, 8.5 Å long along the line, has two straight dislocations of opposite sign. Each lies 24 Å from the nearest other, and the cell was strained to cancel its mean normal stresses across the line, which leaves shear stresses of up to 0.4 GPa. Like dislocations repeat every 43 Å on a glide plane, which makes a split or spread core narrower than a lone one. One dislocation takes the defect.", "method": "Plane-wave PAW DFT in our DFT code, at 0 K, with no vibrations or spin–orbit coupling. Every run has a cutoff of 330 eV (the middle of its fade, and below the program's default for many elements) and Gaussian smearing of 0.25 eV. PBEsol relaxed the structures, at its own lattice. The values in r²SCAN and RPBE are single points on those, scaled to each one's own volume. Each supercell's energy follows our DFT code's search for lower electronic states, magnetic ones included. The reference is a perfect supercell of 243 atoms with the same length along the line. Forces are under 0.02 eV/Å, with the atoms over 11 Å across the line from the defect held, on a 1×1×2 k-mesh that is shifted by a quarter step. Half-shifted meshes of 2×2×7 and 3×3×7 in the two cells, run from the same moments with no new search, change PBEsol's binding by +0.02 eV, which is added to each method's value. They also decide between places within 0.08 eV.", "search": "At the core the learned potential PET-MAD made 39 relaxations, from unlike sites and from random leaps. DFT relaxed 6 structures: the lowest of those and some sites picked for their strain or bonding. The perfect crystal was searched likewise, with 3 in DFT.", "known_errors": "This kind of calculation narrowly missed its check against measurements. r²SCAN gave 9 of 13 bindings within a factor of 1.5 (median error 18%), while H in Al, N in Fe, O in Ta and Ag in Al were 36 to 70% too weak. Differences between like cases had 13 of 16 signs right, but a median error of 53%, where 50% was allowed. That covers only the hosts Al, Fe, Ni, Cu, Ag, Ta and W. In a test with embedded-atom potentials, this cell bound a vacancy 15% more strongly in Al and 26% more strongly in Cu than a cell over twice as wide. In 5 DFT repeats, a line at least half as long again changed the binding by 0.015 eV (3%) on average. In 11 random cases, a search twice as wide and from another seed changed none by over 0.03 eV (3%). On nine bindings in Al, Cu, Mo and W, eight of them in smaller cells, r²SCAN in VASP differed by 0.012 eV (2%) on average, and by at most 0.035 eV (9%). On 27 in Al, Nb and Ta it differed by 0.029 eV (4%) on average, and most for Fe, whose moments differed too: by 0.12 eV (14%) in Ta, and by 0.23 eV in Nb, where our DFT code found no binding. In 58 tests of r²SCAN, PBEsol and RPBE on small cells, these settings gave forces within 0.5% of those at 600 eV with the default cores.", "binding_energy_eV": {"PBEsol": 0.64, "r²SCAN": 0.95, "RPBE": 0.71}, "agreement": "All find attraction. They span 0.31 eV, or 40% of their mean size.", "by_place": {"about": "PBEsol's binding at each unlike place that it relaxed, on the relaxations' mesh, plus the finer meshes' change of the best place's binding. So the other rows can be 0.1 eV off.", "columns": ["x from the core's middle (Å)", "y", "the clean site's volume (% over the crystal's)", "nearest atoms", "binding (eV)"], "rows": [[2.2, 1.4, 6.3, "4 Al at 2.39–2.46 Å", 0.64], [-0.4, 1.4, 7.1, "4 Al at 2.38–2.48 Å", 0.58], [-2.9, 1.4, 8.2, "4 Al at 2.34–2.52 Å", 0.48], [-2.5, -0.6, -2.3, "6 Al at 2.35–2.89 Å", 0.28], [-2.4, -3.5, -2.6, "8 Al at 2.40–2.96 Å", 0.07], [5.9, -12.3, -0.1, "9 Al at 2.42–2.97 Å", 0.03, "between the dislocations"]]}, "structures_in_PBEsol": {"about": "Of the main states. Atoms are given in Å from the guest, with z along the line, and at the core y normal to {111}. The crystal's nearest neighbours are 2.84 Å apart. A Löwdin charge depends on its basis, and suits only a comparison of the two places.", "clean_core": {"atoms_unlike_the_crystal's_by_common_neighbour_analysis_in_2.84_ang_of_line": {"hcp": 4, "other": 4}}, "at_the_core": {"ang_from_the_core's_middle": 2.6, "side": "away from the extra half-plane (stretched)", "clean_site's_Voronoi_volume_percent_over_the_crystal's": 6.3, "nearest_atoms": "4 Al at 2.39–2.46 Å", "ang_off_its_site": 1.22, "host_atoms_that_moved_over_0.3_bonds": 0, "Lowdin_charge_e": -0.13, "moment_added_to_the_cell_muB": 0.0, "atoms": ["S 0.00 0.00 0.00", "Al -0.35 2.28 0.62", "Al -2.41 -0.12 0.24", "Al 0.90 -0.09 2.26", "Al -0.14 -2.45 -0.01", "Al -0.32 2.20 -2.24", "Al 2.29 2.22 -0.65", "Al -1.98 -0.08 -2.63", "Al 0.86 -0.05 -3.39", "Al 3.41 0.01 0.88", "Al 2.21 -2.43 1.28", "Al 2.17 -2.35 -1.55", "Al -2.00 -0.10 3.07", "Al -2.47 -2.47 -1.34", "Al -0.17 -2.47 -2.84", "Al -0.17 -2.48 2.85", "Al -2.47 -2.50 1.52", "Al -2.99 2.19 -1.05", "Al 3.40 0.04 -1.93", "Al 2.33 2.26 2.18", "Al -0.30 2.14 3.44", "Al -3.00 2.17 1.80"]}, "in_the_perfect_crystal": {"nearest_atoms": "8 Al at 2.41–3.00 Å", "ang_off_its_site": 0.72, "host_atoms_that_moved_over_0.3_bonds": 0, "Lowdin_charge_e": -0.09, "moment_added_to_the_cell_muB": 0.0, "atoms": ["S 0.00 0.00 0.00", "Al -0.33 0.20 -2.37", "Al 2.26 0.21 -0.81", "Al 0.50 -2.24 -0.80", "Al -1.11 2.51 -0.81", "Al -2.78 0.16 -0.81", "Al 1.34 2.53 0.62", "Al -1.97 -2.16 0.63", "Al 2.17 0.17 2.06", "Al 0.52 -2.15 2.06", "Al -0.30 0.18 3.35", "Al -1.11 2.48 2.01", "Al -2.74 0.17 2.00", "Al 1.34 2.51 -2.22", "Al -1.95 -2.15 -2.22", "Al 2.97 -2.14 0.63", "Al 2.14 0.19 -3.62", "Al 0.50 -2.14 -3.61", "Al 2.96 -2.13 -2.19"]}}, "run_times": ["PBEsol relaxation of the host alone in the dipole's cell, with a search for lower electronic states, in our DFT code (630 atoms): 513 s on 32 vCPUs (AMD EPYC).", "a search of a defect's sites and shapes, with the learned potential PET-MAD, 2 runs (243 to 630 atoms): 176 to 327 s each on 16 vCPUs (AMD EPYC, Intel Xeon).", "PBEsol relaxation of the defect in the dipole's cell, with a search for lower electronic states, in our DFT code, 6 runs (630 atoms): 34 to 45 s each on one H100.", "PBEsol single point of the host alone in the dipole's cell, on a finer mesh, in our DFT code (630 atoms): 22 s on one H100.", "PBEsol single point of the defect in the dipole's cell, on a finer mesh, in our DFT code, 2 runs (630 atoms): 23 to 24 s each on one H100.", "r²SCAN single point of the defect in the dipole's cell, with a search for lower electronic states, in our DFT code (630 atoms): 35 s on one H100.", "r²SCAN single point of the host alone in the dipole's cell, with a search for lower electronic states, in our DFT code (630 atoms): 591 s on 32 vCPUs (AMD EPYC).", "RPBE single point of the defect in the dipole's cell, with a search for lower electronic states, in our DFT code (630 atoms): 27 s on one H100.", "RPBE single point of the host alone in the dipole's cell, with a search for lower electronic states, in our DFT code (630 atoms): 409 s on 32 vCPUs (AMD EPYC).", "PBEsol relaxation of the host alone in the perfect supercell, with a search for lower electronic states, in our DFT code (243 atoms): 136 s on 8 vCPUs (AMD EPYC).", "PBEsol relaxation of the defect in the perfect supercell, with a search for lower electronic states, in our DFT code, 3 runs (243 atoms): 12 s each on one H100.", "PBEsol single point of the host alone in the perfect supercell, on a finer mesh, in our DFT code (243 atoms): 67 s on 32 vCPUs (AMD EPYC).", "PBEsol single point of the defect in the perfect supercell, on a finer mesh, in our DFT code (243 atoms): 12 s on one H100.", "r²SCAN single point of the defect in the perfect supercell, with a search for lower electronic states, in our DFT code (243 atoms): 11 s on one H100.", "r²SCAN single point of the host alone in the perfect supercell, with a search for lower electronic states, in our DFT code (243 atoms): 176 s on 8 vCPUs (AMD EPYC).", "RPBE single point of the defect in the perfect supercell, with a search for lower electronic states, in our DFT code (243 atoms): 9 s on one H100.", "RPBE single point of the host alone in the perfect supercell, with a search for lower electronic states, in our DFT code (243 atoms): 156 s on 8 vCPUs (AMD EPYC)."]}